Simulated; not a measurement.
{"material": "I-42d AgAlSe₂(110) on Fd-3m Si(111)", "family": "junctions of semiconductors and insulators", "design": {"substrate": "Si", "film": "AgAlSe2", "fit": 1}, "method": "One abrupt interface between two stoichiometric slabs in vacuum, at 0 K, with the film strained to the substrate. Indices are on the axes of each space group's standard setting. Each crystal was relaxed beforehand in r²SCAN+rVV10 in VASP. The learned potential PET-MAD ranked its faces and endings, and with D3 chose the arrangement, and but for magnetic metals and some other magnets set the film's thinning and inner displacements and each slab's far face, which DFT holds as they are. r²SCAN+rVV10 in our DFT code (PAW, 480 eV, dipole correction) relaxed up to 6 Å on each side of the interface, and the same atoms of each slab alone, for up to three pairs of endings. The values are those of the pair with the highest work of separation less the cost of its two cuts, which is the potential's less what the bare slabs gain in DFT. A bare slab of diamond, Si, Ge or SiC is then run again, as a single point, from parallel and opposed spins on its atoms that lack a fourth neighbour. If that lowers it by over 0.02 J/m², the joined cell is run from the same start. A cell that spin lowers by over 0.005 J/m², and leaves with a force of over 0.3 eV/Å, is relaxed again with it, and each cell's lowest state counts. That is done for the first pair of endings, and for any other that trails it by less than the first's bare slabs gain plus 0.15 J/m², and their ranking then counts each joined cell's gain too. Band edges are those of the unstrained bulk crystals in HSE06, plus any spin–orbit shift, lined up by the atoms' potentials in each slab's middle, and followed to the interface along any field there. The spin–orbit shifts of AgAlSe₂ are from r²SCAN in VASP.", "check_against_measurements": {"summary": "The valence offsets were compared with published measurements on 103 pairs, whatever face was measured, and the conduction offsets on 40, many of them derived from measured gaps. They were 0.91 and 0.93 eV off (root mean square). Half of the valence offsets were within 0.38 eV, but 19 missed by over 1 eV, and the worst by 3.9 eV. Sorted afterwards, those with a face that is said to be made neutral by a partly filled plane, or with a warning of a field, did no better than predicting no change, and those with a gap of over 6 eV were about 1.2 eV off. The work and the dipole are unchecked. About a fifth of the library was added after this comparison: most of its magnets, ordered alloys and semimetals, every crystal of over 24 atoms, and those with Pr, Nd or a noble gas.", "properties": {"valence offset": {"bar": "missed, with a mean error in a change of 0.92 eV, against a bar of 0.35 and 1.76 for predicting no change", "least_change_taken_as_resolved": "0.95 eV"}, "conduction offset": {"bar": "missed, with a mean error in a change of 0.70 eV, against a bar of 0.35 and 1.42 for predicting no change", "least_change_taken_as_resolved": "0.95 eV"}}}, "known_limit": "Our DFT code often warns that a k-mesh, which is shifted off Γ, lacks the crystal's symmetry. For 107 bulk crystals with that warning, the HSE06 gaps were within 0.1 eV of VASP's. Its effect on the slabs is untested.", "warnings": ["Nothing tests how far the two crystals would react in time, or whether this interface could be grown. Other faces, endings or oxygen contents can give very different values."], "caution": "Some of these results are doubtful; see the notes after them.", "substrate": {"formula": "Si", "space_group": "Fd-3m", "lattice_lengths_A": [5.431, 5.431, 5.431], "face": "(111)", "cells_in_the_ending": 1, "outer_planes_before_relaxing": "Si, Si at 0.8 Å", "hse06_gap_eV": 1.12, "r2scan_rvv10_gap_without_spin_orbit_coupling_eV": 0.72, "spin_orbit_coupling_included": false, "bare_ionisation_energy_eV": 5.17, "bare_electron_affinity_eV": 4.05}, "film": {"formula": "AgAlSe2", "space_group": "I-42d", "lattice_lengths_A": [5.976, 5.976, 10.875], "face": "(110)", "cells_in_the_ending": 1, "outer_planes_before_relaxing": "AgAlSe, Se at 0.3 Å, AgAlSe at 2.2 Å, Se at 2.4 Å", "on_the_relaxed_bare_face": "each element's outermost atom lies at a depth of 0.0 Å for Se, 1.2 Å for Al and 1.2 Å for Ag", "note": "The lattice lengths are the unstrained crystal's, and the bare levels the strained film's.", "hse06_gap_eV": 2.31, "r2scan_rvv10_gap_without_spin_orbit_coupling_eV": 1.78, "spin_orbit_coupling_included": true, "bare_ionisation_energy_eV": 6.34, "bare_electron_affinity_eV": 4.03}, "fit": "2 cells of AgAlSe₂(110) on 7 of Si(111), with [1-11] along [1-21], in 89.4 Å² and 191 atoms; the film is strained by +0.7% and −3.4% in the plane and +1.5% along its normal", "values": {"valence_offset_eV": -1.21, "conduction_offset_eV": -0.01, "work_of_separation_J_per_m2": 1.26, "shortest_distance_across_A": 2.33, "interface_dipole_eV": -0.04, "alignment": "between types I and II, as the two conduction edges are nearly level"}, "standard_errors": {}, "definitions": {"valence_offset_eV": "The film's valence edge less the substrate's.", "conduction_offset_eV": "The film's conduction edge less the substrate's.", "work_of_separation_J_per_m2": "The energy to part the interface into two relaxed slabs, with the film still strained.", "shortest_distance_across_A": "The shortest distance between an atom of the substrate and one of the film.", "interface_dipole_eV": "How far joining raises the film's levels against the substrate's, from where a common vacuum level puts them."}, "search": ["the learned potential PET-MAD, with D3's dispersion, relaxed 32 placings, and has a work of separation of 1.40 J/m² for this one", "Si ends, before relaxing and in one cell of its face, in Si, Si at 0.8 Å", "AgAlSe₂ ends, before relaxing and in one cell of its face, in AgAlSe, Se at 0.3 Å, AgAlSe at 2.2 Å, Se at 2.4 Å", "the far face of Si, away from the interface, is capped with hydrogen, which the count of atoms includes"], "other_endings": [], "bonding": "shortest distance across 2.33 Å (Se–Si, the film's atom first); contacts within 1.17 times their covalent radii and 0.7 Å of both atoms' shortest: Se–Si 4.5 per nm² at 2.33–2.56 Å, Ag–Si 2.2 per nm² at 2.37–2.56 Å, Al–Si 2.2 per nm² at 2.45–2.59 Å", "structure": {"cell_A": [[0.0, 6.652, 0.0], [-13.441, -3.326, 0.0], [0.0, 0.0, 57.6]], "symbols": "Si Si Si Si Si Si Si Si Si Si Si Si Si Si Si Si H Si Si Si Si Si Si Si Si Si Si Si Si Si Si Si Si H Si Si Si Si Si Si Si Si Si Si Si Si Si Si Si Si H Si Si Si Si Si Si Si Si Si Si Si Si Si Si Si Si H Si Si Si Si Si Si Si Si Si Si Si Si Si Si Si Si H Si Si Si Si Si Si Si Si Si Si Si Si Si Si Si Si H Si Si Si Si Si Si Si Si Si Si Si Si Si Si Si Si H Se Ag Al Se Se Ag Al Se Se Ag Al Se Se Ag Al Se Se Ag Al Se Se Ag Al Se Se Ag Al Se Se Ag Al Se Se Ag Al Se Se Ag Al Se Se Ag Al Se Se Ag Al Se Se Ag Al Se Se Ag Al Se Se Ag Al Se Se Ag Al Se Se Ag Al Se Se Ag Al Se", "substrate_atoms": 119, "positions_from_the_learned_potential_A": [[-11.51, 0.0, 8.25], [-9.59, 1.11, 9.01], [-9.59, 1.11, 11.35], [-11.51, 2.22, 12.13], [-11.52, 2.22, 14.48], [-11.52, -0.0, 15.26], [-11.52, -0.0, 17.62], [-9.6, 1.11, 18.4], [-9.6, 1.11, 20.75], [-11.52, 2.22, 21.54], [-11.52, 2.22, 23.89], [-11.52, -0.0, 24.67], [-11.52, 0.02, 27.01], [-9.6, 1.12, 27.81], [-9.54, 1.05, 30.17], [-11.46, 2.25, 30.8], [-11.51, 0.01, 6.76], [-7.67, 0.0, 8.25], [-5.75, 1.11, 9.01], [-5.75, 1.11, 11.35], [-7.67, 2.22, 12.13], [-7.68, 2.22, 14.48], [-7.68, -0.0, 15.26], [-7.68, -0.0, 17.62], [-5.76, 1.11, 18.4], [-5.76, 1.11, 20.75], [-7.68, 2.22, 21.54], [-7.68, 2.22, 23.89], [-7.68, 0.0, 24.67], [-7.7, -0.02, 27.01], [-5.76, 1.07, 27.72], [-5.79, 1.05, 30.04], [-7.63, 2.16, 30.96], [-7.67, 0.01, 6.76], [-9.59, 3.33, 8.25], [-7.67, 4.44, 9.01], [-7.67, 4.44, 11.35], [-9.59, -1.11, 12.13], [-9.6, -1.11, 14.48], [-9.6, 3.33, 15.26], [-9.6, 3.33, 17.62], [-7.68, 4.43, 18.4], [-7.68, 4.43, 20.75], [-9.6, -1.11, 21.54], [-9.6, -1.11, 23.89], [-9.6, 3.33, 24.67], [-9.62, 3.33, 27.02], [-7.69, 4.41, 27.8], [-7.73, 4.37, 30.14], [-9.59, -1.14, 31.0], [-9.59, 3.33, 6.76], [-3.83, 0.0, 8.25], [-1.91, 1.11, 9.01], [-1.91, 1.11, 11.35], [-3.83, 2.22, 12.13], [-3.84, 2.22, 14.48], [-3.84, -0.0, 15.26], [-3.84, -0.0, 17.62], [-1.92, 1.11, 18.4], [-1.92, 1.11, 20.75], [-3.84, 2.22, 21.54], [-3.84, 2.22, 23.89], [-3.84, -0.0, 24.67], [-3.82, -0.02, 27.02], [-1.92, 1.1, 27.84], [-1.9, 1.1, 30.22], [-3.89, 2.13, 30.86], [-3.83, 0.01, 6.76], [-5.75, 3.33, 8.25], [-3.83, 4.44, 9.01], [-3.83, 4.44, 11.35], [-5.75, -1.11, 12.13], [-5.76, -1.11, 14.48], [-5.76, 3.33, 15.26], [-5.76, 3.33, 17.62], [-3.84, 4.43, 18.4], [-3.84, 4.43, 20.75], [-5.76, -1.11, 21.54], [-5.76, -1.11, 23.89], [-5.76, 3.33, 24.67], [-5.76, 3.32, 27.03], [-3.85, 4.44, 27.88], [-3.81, 4.42, 30.29], [-5.84, -1.15, 30.91], [-5.75, 3.33, 6.76], [-13.43, -3.32, 8.25], [-11.51, -2.21, 9.01], [-11.51, -2.21, 11.35], [-13.43, -1.11, 12.13], [-0.0, 2.22, 14.48], [-13.44, -3.33, 15.26], [-13.44, -3.33, 17.62], [-11.52, -2.22, 18.4], [-11.52, -2.22, 20.75], [0.0, 2.22, 21.54], [0.0, 2.22, 23.89], [-13.44, -3.33, 24.67], [-0.02, 0.01, 27.01], [-11.55, -2.19, 27.77], [-11.48, -2.17, 30.1], [-13.42, -1.05, 30.91], [-13.43, -3.32, 6.76], [-1.91, 3.33, 8.25], [-13.43, 1.11, 9.01], [-13.43, 1.11, 11.35], [-1.91, 5.55, 12.13], [-1.92, 5.54, 14.48], [-1.92, 3.33, 15.26], [-1.92, 3.33, 17.62], [-0.0, 4.43, 18.4], [-0.0, 4.43, 20.75], [-1.92, 5.54, 21.54], [-1.92, 5.54, 23.89], [-1.92, 3.33, 24.67], [-1.94, 3.32, 27.04], [-0.01, 4.44, 27.77], [-13.44, 1.15, 30.11], [-1.84, 5.58, 31.11], [-1.91, 3.33, 6.76], [-7.16, -1.32, 50.84], [-9.38, -1.77, 49.71], [-6.3, 0.43, 49.67], [-4.04, 0.94, 50.14], [-7.42, 1.96, 48.25], [-6.66, 4.58, 48.38], [-9.82, 1.73, 48.15], [-3.99, 4.51, 47.91], [-3.85, 1.14, 46.14], [-6.47, 0.95, 45.99], [-9.89, -1.58, 45.97], [-7.5, -1.48, 45.86], [-4.15, 4.35, 44.02], [-9.87, 1.79, 43.82], [-6.53, 4.25, 43.86], [-7.25, 2.0, 43.7], [-7.25, -1.33, 41.86], [-9.87, -1.53, 41.74], [-6.53, 0.92, 41.69], [-4.15, 1.03, 41.54], [-7.51, 1.86, 39.73], [-6.51, 4.29, 39.53], [-9.89, 1.75, 39.58], [-3.89, 4.49, 39.41], [-3.92, 1.17, 37.53], [-6.52, 1.29, 37.36], [-9.82, -1.64, 37.5], [-7.48, -1.22, 37.25], [-4.12, 4.62, 35.64], [-10.11, 1.7, 34.92], [-6.47, 4.47, 35.33], [-7.52, 2.33, 35.15], [-6.58, -0.88, 33.2], [-9.92, -1.16, 33.34], [-6.61, 1.58, 33.1], [-4.23, 2.13, 33.16], [-0.44, 3.67, 50.84], [-2.66, 3.21, 49.71], [-13.02, 2.1, 49.67], [-10.76, 2.6, 50.14], [-0.7, 0.29, 48.25], [-13.38, -0.4, 48.38], [-3.1, 0.06, 48.15], [-10.71, -0.47, 47.91], [-10.57, 2.81, 46.14], [-13.19, 2.61, 45.99], [-3.17, 3.41, 45.97], [-0.78, 3.51, 45.86], [-10.87, -0.64, 44.02], [-3.15, 0.13, 43.82], [-13.25, -0.74, 43.86], [-0.53, 0.33, 43.7], [-0.53, 3.66, 41.86], [-3.15, 3.46, 41.74], [-13.25, 2.58, 41.69], [-10.87, 2.69, 41.54], [-0.79, 0.2, 39.73], [-13.23, -0.7, 39.53], [-3.17, 0.09, 39.58], [-10.61, -0.5, 39.41], [-10.49, 2.74, 37.49], [-13.04, 2.22, 37.81], [-3.14, 3.39, 37.45], [-0.78, 3.28, 37.14], [-10.95, -0.74, 35.6], [-3.24, 0.48, 34.95], [-13.26, -1.33, 35.35], [-0.72, 6.47, 35.46], [-0.48, 2.89, 33.21], [-3.07, 4.77, 33.2], [-0.42, 5.38, 33.3], [-11.6, 2.74, 33.05]], "relaxed_positions_A": [[-11.51, 0.0, 8.25], [-9.59, 1.11, 9.01], [-9.59, 1.11, 11.35], [-11.51, 2.22, 12.13], [-11.52, 2.22, 14.48], [-11.52, 0.0, 15.26], [-11.52, 0.0, 17.62], [-9.6, 1.11, 18.4], [-9.6, 1.11, 20.75], [-11.52, 2.22, 21.54], [-11.52, 2.22, 23.89], [-11.52, 0.0, 24.67], [-11.51, 0.02, 27.02], [-9.59, 1.12, 27.83], [-9.54, 1.04, 30.18], [-11.45, 2.25, 30.82], [-11.51, 0.01, 6.76], [-7.67, 0.0, 8.25], [-5.75, 1.11, 9.01], [-5.75, 1.11, 11.35], [-7.67, 2.22, 12.13], [-7.68, 2.22, 14.48], [-7.68, 0.0, 15.26], [-7.68, 0.0, 17.62], [-5.76, 1.11, 18.4], [-5.76, 1.11, 20.75], [-7.68, 2.22, 21.54], [-7.68, 2.22, 23.89], [-7.68, 0.0, 24.67], [-7.7, -0.02, 27.01], [-5.76, 1.07, 27.73], [-5.79, 1.07, 30.05], [-7.64, 2.18, 30.99], [-7.67, 0.01, 6.76], [-9.59, 3.33, 8.25], [-7.67, 4.44, 9.01], [-7.67, 4.44, 11.35], [-9.59, -1.11, 12.13], [-9.6, -1.11, 14.48], [-9.6, 3.33, 15.26], [-9.6, 3.33, 17.62], [-7.68, 4.43, 18.4], [-7.68, 4.43, 20.75], [-9.6, -1.11, 21.54], [-9.6, -1.11, 23.89], [-9.6, 3.33, 24.67], [-9.61, 3.32, 27.02], [-7.68, 4.41, 27.81], [-7.72, 4.38, 30.16], [-9.59, -1.14, 31.02], [-9.59, 3.33, 6.76], [-3.83, 0.0, 8.25], [-1.91, 1.11, 9.01], [-1.91, 1.11, 11.35], [-3.83, 2.22, 12.13], [-3.84, 2.22, 14.48], [-3.84, 0.0, 15.26], [-3.84, 0.0, 17.62], [-1.92, 1.11, 18.4], [-1.92, 1.11, 20.75], [-3.84, 2.22, 21.54], [-3.84, 2.22, 23.89], [-3.84, 0.0, 24.67], [-3.82, -0.02, 27.02], [-1.92, 1.11, 27.84], [-1.89, 1.09, 30.22], [-3.87, 2.14, 30.86], [-3.83, 0.01, 6.76], [-5.75, 3.33, 8.25], [-3.83, 4.44, 9.01], [-3.83, 4.44, 11.35], [-5.75, -1.11, 12.13], [-5.76, -1.11, 14.48], [-5.76, 3.33, 15.26], [-5.76, 3.33, 17.62], [-3.84, 4.43, 18.4], [-3.84, 4.43, 20.75], [-5.76, -1.11, 21.54], [-5.76, -1.11, 23.89], [-5.76, 3.33, 24.67], [-5.75, 3.32, 27.03], [-3.84, 4.43, 27.86], [-3.78, 4.42, 30.28], [-5.8, -1.15, 30.89], [-5.75, 3.33, 6.76], [-13.43, -3.32, 8.25], [-11.51, -2.21, 9.01], [-11.51, -2.21, 11.35], [-13.43, -1.11, 12.13], [0.0, 2.22, 14.48], [-13.44, -3.33, 15.26], [-13.44, -3.33, 17.62], [-11.52, -2.22, 18.4], [-11.52, -2.22, 20.75], [0.0, 2.22, 21.54], [0.0, 2.22, 23.89], [-13.44, -3.33, 24.67], [-0.01, 0.01, 27.02], [-11.54, -2.19, 27.77], [-11.46, -2.17, 30.1], [-13.4, -1.08, 30.89], [-13.43, -3.32, 6.76], [-1.91, 3.33, 8.25], [-13.43, 1.11, 9.01], [-13.43, 1.11, 11.35], [-1.91, 5.55, 12.13], [-1.92, 5.54, 14.48], [-1.92, 3.33, 15.26], [-1.92, 3.33, 17.62], [0.0, 4.43, 18.4], [0.0, 4.43, 20.75], [-1.92, 5.54, 21.54], [-1.92, 5.54, 23.89], [-1.92, 3.33, 24.67], [-1.93, 3.32, 27.04], [-0.0, 4.44, 27.79], [-13.42, 1.13, 30.14], [-1.82, 5.58, 31.14], [-1.91, 3.33, 6.76], [-7.17, -1.33, 50.91], [-9.4, -1.79, 49.77], [-6.31, 0.42, 49.73], [-4.06, 0.92, 50.2], [-7.44, 1.94, 48.31], [-6.68, 4.57, 48.44], [-9.84, 1.71, 48.22], [-4.0, 4.5, 47.97], [-3.87, 1.13, 46.2], [-6.48, 0.94, 46.06], [-9.91, -1.6, 46.03], [-7.52, -1.5, 45.93], [-4.17, 4.34, 44.08], [-9.89, 1.78, 43.88], [-6.55, 4.23, 43.93], [-7.27, 1.98, 43.76], [-7.27, -1.34, 41.92], [-9.88, -1.54, 41.8], [-6.55, 0.91, 41.76], [-4.17, 1.02, 41.6], [-7.53, 1.84, 39.8], [-6.53, 4.27, 39.59], [-9.91, 1.74, 39.64], [-3.91, 4.48, 39.48], [-3.93, 1.17, 37.61], [-6.52, 1.29, 37.39], [-9.84, -1.64, 37.53], [-7.5, -1.23, 37.32], [-4.14, 4.62, 35.71], [-10.1, 1.65, 34.9], [-6.48, 4.48, 35.37], [-7.53, 2.34, 35.2], [-6.57, -0.87, 33.24], [-9.94, -1.17, 33.37], [-6.62, 1.58, 33.14], [-4.26, 2.19, 33.18], [-0.45, 3.65, 50.91], [-2.68, 3.2, 49.77], [-13.03, 2.08, 49.73], [-10.78, 2.59, 50.2], [-0.72, 0.28, 48.31], [-13.4, -0.42, 48.44], [-3.12, 0.05, 48.22], [-10.72, -0.49, 47.97], [-10.59, 2.79, 46.2], [-13.2, 2.6, 46.06], [-3.19, 3.39, 46.03], [-0.8, 3.49, 45.93], [-10.89, -0.65, 44.08], [-3.17, 0.12, 43.88], [-13.27, -0.76, 43.93], [-0.55, 0.32, 43.76], [-0.54, 3.65, 41.92], [-3.16, 3.45, 41.8], [-13.27, 2.57, 41.76], [-10.89, 2.68, 41.6], [-0.81, 0.18, 39.8], [-13.25, -0.71, 39.59], [-3.19, 0.08, 39.64], [-10.63, -0.51, 39.48], [-10.49, 2.72, 37.56], [-13.07, 2.33, 37.76], [-3.14, 3.39, 37.5], [-0.78, 3.31, 37.23], [-10.98, -0.76, 35.64], [-3.31, 0.55, 34.98], [-13.31, -1.27, 35.38], [-0.78, 6.53, 35.45], [-0.58, 2.95, 33.28], [-3.15, 4.9, 33.22], [-0.43, 5.4, 33.31], [-11.59, 2.75, 33.08]], "largest_force_eV_per_A": 0.136}, "spins_of_the_dangling_bonds": ["from a start with opposed spins, and in our DFT code's spheres, the 7 atoms with dangling bonds on Si's joining face keep 0.22 to 0.24 µB, of both signs, when it's bare, and 0.00 to 0.07 µB in the joined cell", "spin on the dangling bonds of its joining face lowers Si's bare slab by 0.21 J/m², once it's relaxed again", "starting the dangling bonds with spin lowers the joined cell by next to nothing"], "notes_on_the_results": {"warnings": ["Alone, the slab of Si isn't fully reconstructed, and only its spins keep states out of the depths of its gap. Its bare levels, the dipole and the work may therefore be far from a real surface's, and so may the line-up where the crystals hardly bond.", "The joined cell has next to no gap in r²SCAN, so the offsets depend on how the states there are filled.", "The joined cell has rearranged, moving an atom of Ag in AgAlSe₂ by 1.5 Å, and another search could end elsewhere.", "The dangling bonds' spins were started only in the collinear ways that the method names, on structures that were found without them. r²SCAN often favours magnetism too much, and the real face may have none."]}, "run_times": ["structure search with the learned potential PET-MAD and D3 (191 atoms): 245 s on 16 vCPUs (Intel Xeon).", "r²SCAN+rVV10 potentials and edges of a bulk crystal in our DFT code, 2 runs (2 to 8 atoms): 5 to 6 s each on 16 vCPUs (AMD EPYC, Intel Xeon).", "HSE06 band edges of a bulk crystal in our DFT code, 2 runs (2 to 8 atoms): 6 to 9 s each on 16 vCPUs (AMD EPYC, Intel Xeon).", "r²SCAN+rVV10 relaxation of a slab in our DFT code, 3 runs (72 to 191 atoms): 88 to 726 s each on 16 vCPUs (AMD EPYC).", "r²SCAN+rVV10 single point of a slab in our DFT code, 3 runs (72 to 191 atoms): 44 to 281 s each on 16 vCPUs (AMD EPYC, Intel Xeon).", "r²SCAN+rVV10 single point of a slab, from further starts of its spins, in our DFT code, 3 runs (119 atoms): 122 to 223 s each on 16 vCPUs (Intel Xeon).", "r²SCAN+rVV10 relaxation of a slab, from further starts of its spins, in our DFT code (119 atoms): 811 s on 16 vCPUs (Intel Xeon).", "r²SCAN+rVV10 single point of a slab, from further starts of its spins, in our DFT code (191 atoms): 999 s on 60 vCPUs (Intel Xeon).", "HSE06 band edges of Si, at listed points and over the zone, in our DFT code (2 atoms): 7 s on 16 vCPUs (AMD EPYC).", "HSE06 band edges of AgAlSe₂, at listed points and over the zone, in our DFT code (8 atoms): 15 s on 16 vCPUs (AMD EPYC)."]}